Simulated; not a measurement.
{"material": "Pm-3m SmRh(110) on Fm-3m GeTe(110)", "family": "metals on semiconductors and insulators", "design": {"substrate": "GeTe Fm-3m", "film": "SmRh", "fit": 1}, "method": "One abrupt interface between two stoichiometric slabs in vacuum, at 0 K, with the film strained to the substrate. Indices are on the axes of each space group's standard setting. Each crystal was relaxed beforehand in r²SCAN+rVV10 in VASP. The learned potential PET-MAD ranked its faces and endings, and with D3 chose the arrangement, and but for magnetic metals and some other magnets set the film's thinning and inner displacements and each slab's far face, which DFT holds as they are. r²SCAN+rVV10 in our DFT code (PAW, 480 eV, dipole correction) relaxed up to 6 Å on each side of the interface, and the same atoms of each slab alone, for up to three pairs of endings. The values are those of the pair with the highest work of separation less the cost of its two cuts, which is the potential's less what the bare slabs gain in DFT. Band edges are those of the unstrained bulk crystals in HSE06, plus any spin–orbit shift from r²SCAN in VASP, lined up by the atoms' potentials in each slab's middle, and followed to the interface along any field there.", "check_against_measurements": {"summary": "The barriers were compared with published measurements on 249 pairs, whatever face was measured and with a pair's two barriers related by its measured gap, and were 0.45 eV off for electrons and 0.53 for holes (root mean square), with the largest misses on wide gaps. Their differences between two substrates under one metal beat predicting none, though for electrons only narrowly without the gaps of over 5 eV, but those between two metals on one substrate didn't: they were 0.44 eV off against 0.38, though 70% of those measured at 0.2 eV or more had the right sign. The works were compared with those of 62 pairs, mostly from liquid drops on ceramics or glass and then raised by 28% (the median by which the solid metals' calculated surface energies exceed their liquids' measured surface tensions), and were 0.76 J/m² too high on average, most of all on nitrides, SiC and diamond, and their differences were worse than predicting none (1.04 against 0.54 J/m²). The dipole is unchecked. Where two metals' barriers were calculated to differ by 0.65 eV or more, the measured difference was typically a third of that, so a ranking of metals is the calculation's, and may not hold in real contacts. The 25 electron barriers that were calculated at 0.6 eV or less, with 1.5 eV or more for holes, were 0.5 eV too low on average. About a fifth of the library was added after this comparison: most of its magnets, ordered alloys and semimetals, every crystal of over 24 atoms, and those with Pr, Nd or a noble gas. Eleven electron barriers with those metals, seven of them Cr's, were then 0.77 eV off, or 0.43 without Cr on BN, which was 2.2 eV too low. Three more were stopped unfinished.", "properties": {"electron barrier": {"bar": "missed, with an error in a change of substrate of 0.63 eV, against a bar of 0.40 and 1.31 for predicting no change", "least_change_taken_as_resolved": "0.65 eV"}, "hole barrier": {"bar": "missed, with an error in a change of substrate of 0.80 eV, against a bar of 0.40 and 1.71 for predicting no change", "least_change_taken_as_resolved": "0.8 eV"}}, "failed": {"a barrier's change between two metals on one substrate": "an error of 0.44 eV, against a bar of 0.40 and 0.38 for predicting no change", "work of separation": "an error in a change of 1.04 J/m², against a bar of 0.45 and 0.54 for predicting no change"}}, "warnings": ["Spin–orbit coupling may close or invert GeTe's gap, which these edges don't allow for, so they may be out by a few tenths of an eV.", "The 4f electrons of Sm are held in the core, as for a trivalent atom, by pslibrary's PAW files with an added f projector that was set by agreement with VASP.", "Nothing tests how far the two crystals would react in time, or whether this interface could be grown. Other faces, endings or oxygen contents can give very different values."], "caution": "Some of these results are doubtful; see the notes after them.", "substrate": {"formula": "GeTe", "space_group": "Fm-3m", "lattice_lengths_A": [5.945, 5.945, 5.945], "face": "(110)", "cells_in_the_ending": 1, "outer_planes_before_relaxing": "GeTe, GeTe at 2.1 Å", "on_the_relaxed_bare_face": "each element's outermost atom lies at a depth of 0.0 Å for Te and 0.3 Å for Ge", "hse06_gap_eV": 0.28, "r2scan_rvv10_gap_without_spin_orbit_coupling_eV": 0.12, "spin_orbit_coupling_included": true, "bare_ionisation_energy_eV": 4.57, "bare_electron_affinity_eV": 4.29}, "film": {"formula": "SmRh", "space_group": "Pm-3m", "lattice_lengths_A": [3.468, 3.468, 3.468], "face": "(110)", "cells_in_the_ending": 1, "outer_planes_before_relaxing": "SmRh, SmRh at 2.5 Å", "on_the_relaxed_bare_face": "each element's outermost atom lies at a depth of 0.0 Å for Sm and 0.3 Å for Rh", "note": "The lattice lengths are the unstrained crystal's, and the bare levels the strained film's.", "bare_work_function_eV": 3.48}, "fit": "3 cells of SmRh(110) on 2 of GeTe(110), with [1-11] along [001], in 50.0 Å² and 74 atoms; the film is strained by −1.0% and −1.0% in the plane and +1.2% along its normal", "values": {"electron_barrier_eV": 0.38, "hole_barrier_eV": -0.09, "work_of_separation_J_per_m2": 1.97, "shortest_distance_across_A": 2.46, "interface_dipole_eV": -1.19}, "standard_errors": {"electron_barrier_eV": 0.2, "hole_barrier_eV": 0.2, "interface_dipole_eV": 0.2}, "definitions": {"electron_barrier_eV": "The substrate's conduction edge less the Fermi level.", "hole_barrier_eV": "The Fermi level less the substrate's valence edge.", "work_of_separation_J_per_m2": "The energy to part the interface into two relaxed slabs, with the film still strained.", "shortest_distance_across_A": "The shortest distance between an atom of the substrate and one of the film.", "interface_dipole_eV": "How far joining raises the film's levels against the substrate's, from where a common vacuum level puts them.", "standard_errors": "Rough allowances for tied endings, a field in a slab, charge in r²SCAN's bands or a semimetal's gap on the k-mesh. They aren't statistical, and leave out the method's own error."}, "search": ["the learned potential PET-MAD, with D3's dispersion, relaxed 32 placings, and has a work of separation of 2.15 J/m² for this one", "GeTe ends, before relaxing and in one cell of its face, in GeTe, GeTe at 2.1 Å", "SmRh ends, before relaxing and in one cell of its face, in SmRh, SmRh at 2.5 Å", "the potential has no spin, and was given Y in place of Sm"], "other_endings": [], "bonding": "shortest distance across 2.46 Å (Rh–Ge, the film's atom first); contacts within 1.17 times their covalent radii and 0.7 Å of both atoms' shortest: Rh–Ge 8.0 per nm² at 2.46–2.80 Å, Rh–Te 4.0 per nm² at 2.84–2.88 Å, Sm–Ge 4.0 per nm² at 2.85–2.86 Å, Sm–Te 8.0 per nm² at 3.12–3.14 Å", "structure": {"cell_A": [[0.0, 5.945, 0.0], [-8.407, 0.0, 0.0], [0.0, 0.0, 46.08]], "symbols": "Ge Te Ge Te Ge Te Ge Te Ge Te Ge Te Ge Te Ge Te Ge Te Ge Te Ge Te Ge Te Ge Te Ge Te Ge Te Ge Te Ge Te Ge Te Ge Te Ge Te Ge Te Ge Te Sm Rh Sm Rh Sm Rh Sm Rh Sm Rh Sm Rh Sm Rh Sm Rh Sm Rh Sm Rh Sm Rh Sm Rh Sm Rh Sm Rh Sm Rh", "substrate_atoms": 44, "positions_from_the_learned_potential_A": [[-4.2, 0.17, 6.85], [-4.2, 2.89, 6.55], [-2.1, 3.04, 8.44], [-2.1, 5.88, 8.68], [-4.2, 0.19, 10.97], [-4.2, 2.92, 10.88], [-2.1, 2.97, 12.92], [-2.1, 0.0, 12.92], [-4.2, 0.0, 15.02], [-4.2, 2.97, 15.02], [-2.1, 2.97, 17.12], [-2.1, 0.0, 17.12], [-4.2, 0.0, 19.23], [-4.2, 2.97, 19.23], [-2.1, 2.97, 21.33], [-2.1, 0.0, 21.33], [-4.31, 5.85, 23.6], [-4.21, 3.01, 23.43], [-2.08, 2.85, 25.42], [-2.11, 0.04, 25.54], [-3.57, 0.41, 28.1], [-4.24, 2.99, 27.55], [-8.4, 0.17, 6.85], [-8.4, 2.89, 6.55], [-6.3, 3.04, 8.44], [-6.3, 5.88, 8.68], [-8.41, 0.19, 10.97], [-0.0, 2.92, 10.88], [-6.31, 2.97, 12.92], [-6.31, 0.0, 12.92], [0.0, 0.0, 15.02], [0.0, 2.97, 15.02], [-6.31, 2.97, 17.12], [-6.31, 0.0, 17.12], [0.0, 0.0, 19.23], [0.0, 2.97, 19.23], [-6.31, 2.97, 21.33], [-6.31, 0.0, 21.33], [-8.3, 5.88, 23.59], [-0.01, 3.03, 23.44], [-6.3, 2.78, 25.44], [-6.31, 0.03, 25.6], [-0.62, 5.53, 28.09], [-8.39, 2.96, 27.55], [-2.1, 2.97, 39.53], [-2.1, 5.93, 39.28], [-0.7, 4.95, 37.09], [-3.5, 3.96, 37.18], [-2.1, 2.97, 34.72], [-2.1, 5.94, 34.72], [-0.69, 4.98, 32.36], [-3.51, 3.93, 32.28], [-2.11, 2.97, 29.86], [-2.1, 5.94, 29.99], [-4.9, 4.95, 39.53], [-4.9, 1.97, 39.28], [-3.5, 0.98, 37.09], [-6.3, 5.94, 37.18], [-4.9, 4.95, 34.72], [-4.9, 1.98, 34.72], [-3.5, 0.95, 32.36], [-6.3, 5.94, 32.29], [-5.1, 4.74, 29.91], [-4.8, 1.76, 30.07], [-7.7, 0.99, 39.53], [-7.71, 3.95, 39.28], [-6.3, 2.97, 37.09], [-0.7, 1.97, 37.18], [-7.7, 0.98, 34.72], [-7.7, 3.96, 34.72], [-6.3, 2.96, 32.4], [-0.69, 2.0, 32.27], [-7.53, 1.2, 29.91], [-7.82, 4.17, 30.08]], "relaxed_positions_A": [[-4.2, 0.17, 6.85], [-4.2, 2.89, 6.55], [-2.1, 3.04, 8.44], [-2.1, 5.88, 8.68], [-4.2, 0.19, 10.97], [-4.2, 2.92, 10.88], [-2.1, 2.97, 12.92], [-2.1, 0.0, 12.92], [-4.2, 0.0, 15.02], [-4.2, 2.97, 15.02], [-2.1, 2.97, 17.12], [-2.1, 0.0, 17.12], [-4.2, 0.0, 19.23], [-4.2, 2.97, 19.23], [-2.1, 2.97, 21.33], [-2.1, 0.0, 21.33], [-4.33, 5.84, 23.55], [-4.19, 2.99, 23.43], [-2.08, 2.85, 25.42], [-2.1, 0.01, 25.57], [-3.57, 0.27, 28.04], [-4.25, 2.86, 27.59], [-8.4, 0.17, 6.85], [-8.4, 2.89, 6.55], [-6.3, 3.04, 8.44], [-6.3, 5.88, 8.68], [-8.41, 0.19, 10.97], [-0.0, 2.92, 10.88], [-6.31, 2.97, 12.92], [-6.31, 0.0, 12.92], [0.0, 0.0, 15.02], [0.0, 2.97, 15.02], [-6.31, 2.97, 17.12], [-6.31, 0.0, 17.12], [0.0, 0.0, 19.23], [0.0, 2.97, 19.23], [-6.31, 2.97, 21.33], [-6.31, 0.0, 21.33], [-8.28, 5.88, 23.53], [-0.02, 2.98, 23.43], [-6.29, 2.77, 25.41], [-6.31, -0.02, 25.56], [-0.61, 5.65, 28.04], [-8.39, 3.06, 27.57], [-2.1, 2.98, 39.74], [-2.1, 5.95, 39.49], [-0.7, 4.96, 37.3], [-3.5, 3.97, 37.39], [-2.1, 2.98, 34.93], [-2.1, 5.95, 34.93], [-0.71, 4.99, 32.48], [-3.51, 3.94, 32.39], [-2.11, 2.97, 29.88], [-2.1, 5.94, 30.0], [-4.9, 4.97, 39.74], [-4.9, 1.98, 39.49], [-3.5, 1.0, 37.3], [-6.3, 5.95, 37.39], [-4.9, 4.96, 34.93], [-4.9, 1.99, 34.93], [-3.49, 0.97, 32.47], [-6.3, 5.95, 32.42], [-5.09, 4.73, 29.95], [-4.83, 1.69, 30.11], [-7.7, 1.0, 39.74], [-7.71, 3.97, 39.49], [-6.3, 2.98, 37.3], [-0.7, 1.99, 37.39], [-7.7, 1.0, 34.93], [-7.7, 3.97, 34.93], [-6.3, 2.98, 32.53], [-0.7, 2.01, 32.39], [-7.53, 1.23, 29.95], [-7.79, 4.25, 30.13]], "largest_force_eV_per_A": 0.039}, "notes_on_the_results": {"known_limit": "Against measurements of liquid metals on crystals with a gap, this method's works of separation did worse than predicting no change. They are those of ideal, clean faces, and can be many times the measured ones, above all on diamond, SiC and nitrides. Where our DFT code holds a lanthanide's 4f shell in the core, it uses pslibrary's PAW files with an added f projector. That projector was set by agreement with VASP, so a repeat in VASP isn't wholly independent. Our DFT code often warns that a k-mesh, which is shifted off Γ, lacks the crystal's symmetry. For 107 bulk crystals with that warning, the HSE06 gaps were within 0.1 eV of VASP's. Its effect on the slabs is untested. ", "warnings": ["The Fermi level has reached r²SCAN's own valence band, whose carriers hold it back, so the barriers are less sure. The edges are read just behind the relaxed atoms.", "A negative barrier's size isn't reliable, since the edges were corrected after the charge had settled, and the k-mesh misses the band's extremum. It means that there is little or no barrier, and that the other is about the gap."]}, "run_times": ["structure search with the learned potential PET-MAD and D3 (74 atoms): 111 s on 16 vCPUs (AMD EPYC).", "r²SCAN+rVV10 potentials and edges of a bulk crystal in our DFT code (2 atoms): 3 s on 16 vCPUs (AMD EPYC).", "HSE06 band edges of a bulk crystal in our DFT code (2 atoms): 5 s on 16 vCPUs (AMD EPYC).", "r²SCAN+rVV10 relaxation of a slab in our DFT code, 3 runs (30 to 74 atoms): 32 to 182 s each on 16 vCPUs (AMD EPYC).", "r²SCAN+rVV10 single point of a slab in our DFT code, 3 runs (30 to 74 atoms): 34 to 186 s each on 16 vCPUs (AMD EPYC)."]}